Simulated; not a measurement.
{"material": "Pm-3m Sc₃InN(100) on I4₁/amd Mg₂NF(001)", "family": "metals on semiconductors and insulators", "design": {"substrate": "Mg2NF", "film": "Sc3InN", "fit": 1}, "method": "One abrupt interface between two stoichiometric slabs in vacuum, at 0 K, with the film strained to the substrate. Indices are on the axes of each space group's standard setting. Each crystal was relaxed beforehand in r²SCAN+rVV10 in VASP. The learned potential PET-MAD ranked its faces and endings, and with D3 chose the arrangement, and but for magnetic metals and some other magnets set the film's thinning and inner displacements and each slab's far face, which DFT holds as they are. r²SCAN+rVV10 in our DFT code (PAW, 480 eV, dipole correction) relaxed up to 6 Å on each side of the interface, and the same atoms of each slab alone, for up to three pairs of endings. The values are those of the pair with the highest work of separation less the cost of its two cuts, which is the potential's less what the bare slabs gain in DFT. Band edges are those of the unstrained bulk crystals in HSE06, plus any spin–orbit shift from r²SCAN in VASP, lined up by the atoms' potentials in each slab's middle, and followed to the interface along any field there.", "check_against_measurements": {"summary": "The barriers were compared with published measurements on 249 pairs, whatever face was measured and with a pair's two barriers related by its measured gap, and were 0.45 eV off for electrons and 0.53 for holes (root mean square), with the largest misses on wide gaps. Their differences between two substrates under one metal beat predicting none, though for electrons only narrowly without the gaps of over 5 eV, but those between two metals on one substrate didn't: they were 0.44 eV off against 0.38, though 70% of those measured at 0.2 eV or more had the right sign. The works were compared with those of 62 pairs, mostly from liquid drops on ceramics or glass and then raised by 28% (the median by which the solid metals' calculated surface energies exceed their liquids' measured surface tensions), and were 0.76 J/m² too high on average, most of all on nitrides, SiC and diamond, and their differences were worse than predicting none (1.04 against 0.54 J/m²). The dipole is unchecked. Where two metals' barriers were calculated to differ by 0.65 eV or more, the measured difference was typically a third of that, so a ranking of metals is the calculation's, and may not hold in real contacts. The 25 electron barriers that were calculated at 0.6 eV or less, with 1.5 eV or more for holes, were 0.5 eV too low on average. About a fifth of the library was added after this comparison: most of its magnets, ordered alloys and semimetals, every crystal of over 24 atoms, and those with Pr, Nd or a noble gas. Eleven electron barriers with those metals, seven of them Cr's, were then 0.77 eV off, or 0.43 without Cr on BN, which was 2.2 eV too low. Three more were stopped unfinished.", "properties": {"electron barrier": {"bar": "missed, with an error in a change of substrate of 0.63 eV, against a bar of 0.40 and 1.31 for predicting no change", "least_change_taken_as_resolved": "0.65 eV"}, "hole barrier": {"bar": "missed, with an error in a change of substrate of 0.80 eV, against a bar of 0.40 and 1.71 for predicting no change", "least_change_taken_as_resolved": "0.8 eV"}}, "failed": {"a barrier's change between two metals on one substrate": "an error of 0.44 eV, against a bar of 0.40 and 0.38 for predicting no change", "work of separation": "an error in a change of 1.04 J/m², against a bar of 0.45 and 0.54 for predicting no change"}}, "known_limit": "Against measurements of liquid metals on crystals with a gap, this method's works of separation did worse than predicting no change. They are those of ideal, clean faces, and can be many times the measured ones, above all on diamond, SiC and nitrides. Our DFT code often warns that a k-mesh, which is shifted off Γ, lacks the crystal's symmetry. For 107 bulk crystals with that warning, the HSE06 gaps were within 0.1 eV of VASP's. Its effect on the slabs is untested.", "warnings": ["Nothing tests how far the two crystals would react in time, or whether this interface could be grown. Other faces, endings or oxygen contents can give very different values."], "caution": "Some of these results are doubtful; see the notes after them.", "substrate": {"formula": "Mg2NF", "space_group": "I4_1/amd", "lattice_lengths_A": [4.156, 4.156, 9.986], "face": "(001)", "cells_in_the_ending": 1, "outer_planes_before_relaxing": "Mg, NF at 0.4 Å, Mg at 0.7 Å, Mg at 2.5 Å", "on_the_relaxed_bare_face": "each element's outermost atom lies at a depth of 0.0 Å for Mg, 0.1 Å for F and 0.3 Å for N", "hse06_gap_eV": 3.67, "r2scan_rvv10_gap_without_spin_orbit_coupling_eV": 2.93, "spin_orbit_coupling_included": false, "bare_ionisation_energy_eV": 4.92, "bare_electron_affinity_eV": 1.25}, "film": {"formula": "Sc3InN", "space_group": "Pm-3m", "lattice_lengths_A": [4.453, 4.453, 4.453], "face": "(100)", "cells_in_the_ending": 1, "outer_planes_before_relaxing": "Sc₂N, ScIn at 2.2 Å", "on_the_relaxed_bare_face": "each element's outermost atom lies at a depth of 0.0 Å for Sc, 0.1 Å for N and 2.2 Å for In", "note": "The lattice lengths are the unstrained crystal's, and the bare levels the strained film's.", "bare_work_function_eV": 3.42}, "fit": "4 cells of Sc₃InN(100) on 5 of Mg₂NF(001), with [001] along [120], in 86.4 Å² and 220 atoms; the film is strained by +4.3% and +4.3% in the plane and −2.6% along its normal", "values": {"electron_barrier_eV": 0.77, "hole_barrier_eV": 2.9, "work_of_separation_J_per_m2": 1.18, "shortest_distance_across_A": 2.14, "interface_dipole_eV": 1.4}, "standard_errors": {}, "definitions": {"electron_barrier_eV": "The substrate's conduction edge less the Fermi level.", "hole_barrier_eV": "The Fermi level less the substrate's valence edge.", "work_of_separation_J_per_m2": "The energy to part the interface into two relaxed slabs, with the film still strained.", "shortest_distance_across_A": "The shortest distance between an atom of the substrate and one of the film.", "interface_dipole_eV": "How far joining raises the film's levels against the substrate's, from where a common vacuum level puts them."}, "search": ["the learned potential PET-MAD, with D3's dispersion, relaxed 32 placings of 2 pairs of endings, and has a work of separation of 1.36 J/m² for this one", "Mg₂NF ends, before relaxing and in one cell of its face, in Mg, NF at 0.4 Å, Mg at 0.7 Å, Mg at 2.5 Å", "Sc₃InN ends, before relaxing and in one cell of its face, in Sc₂N, ScIn at 2.2 Å"], "other_endings": ["in the same DFT with Sc₃InN ending in ScIn, Sc₂N at 2.2 Å, which ranks 0.27 J/m² behind: electron barrier 0.99 eV, hole barrier 2.69 eV, dipole +1.25 eV and work of separation 0.91 J/m², with a bare work function of 3.48 eV for Sc₃InN and Sc–N nearest across (its joined cell's furthest atom, of Sc, moved 0.60 Å)"], "bonding": "shortest distance across 2.14 Å (Sc–N, the film's atom first); contacts within 1.17 times their covalent radii and 0.7 Å of both atoms' shortest: Sc–N 4.6 per nm² at 2.14–2.24 Å, N–Mg 2.3 per nm² at 2.19–2.29 Å, Sc–Mg 10.4 per nm² at 2.75–3.62 Å", "structure": {"cell_A": [[4.156, 8.312, 0.0], [-8.312, 4.156, 0.0], [0.0, 0.0, 44.8]], "symbols": "Mg N F Mg Mg N F Mg Mg N F Mg Mg N F Mg Mg N F Mg Mg N F Mg Mg N F Mg Mg N F Mg Mg N F Mg Mg N F Mg Mg N F Mg Mg N F Mg Mg N F Mg Mg N F Mg Mg N F Mg Mg N F Mg Mg N F Mg Mg N F Mg Mg N F Mg Mg N F Mg Mg N F Mg Mg N F Mg Mg N F Mg Mg N F Mg Mg N F Mg Mg N F Mg Mg N F Mg Mg N F Mg Mg N F Mg Mg N F Mg Mg N F Mg Mg N F Mg Mg N F Mg Mg N F Mg Mg N F Mg Mg N F Mg Mg N F Mg Mg N F Mg Mg N F Mg Mg N F Mg Sc In Sc Sc N Sc In Sc Sc N Sc In Sc Sc N Sc In Sc Sc N Sc In Sc Sc N Sc In Sc Sc N Sc In Sc Sc N Sc In Sc Sc N Sc In Sc Sc N Sc In Sc Sc N Sc In Sc Sc N Sc In Sc Sc N", "substrate_atoms": 160, "positions_from_the_learned_potential_A": [[-2.08, 6.23, 6.77], [-2.08, 8.31, 7.1], [-0.0, 6.23, 6.83], [-4.16, 4.15, 7.36], [-2.08, 8.31, 9.2], [-0.0, 8.31, 9.57], [-2.08, 6.23, 9.63], [-4.16, 6.23, 9.96], [-0.0, 8.31, 11.7], [-0.0, 6.23, 12.07], [-2.08, 8.31, 12.07], [-2.08, 6.23, 12.44], [-0.0, 6.23, 14.2], [-2.08, 6.23, 14.57], [-0.0, 8.31, 14.57], [-2.08, 4.16, 14.94], [-2.08, 6.23, 16.7], [-2.08, 8.31, 17.07], [-0.0, 6.23, 17.07], [-4.16, 4.16, 17.43], [-2.08, 8.31, 19.19], [-0.0, 8.31, 19.56], [-2.08, 6.23, 19.56], [-4.16, 6.23, 19.93], [0.01, 8.32, 21.71], [0.0, 6.22, 22.06], [-2.08, 8.32, 22.29], [-2.06, 6.2, 22.33], [0.02, 6.2, 24.23], [-2.09, 6.28, 24.6], [-4.21, 4.12, 24.38], [-2.11, 4.11, 24.76], [-2.08, 10.39, 6.77], [-6.24, 4.16, 7.1], [-0.0, 10.39, 6.83], [-4.16, 8.31, 7.36], [-6.24, 4.16, 9.2], [-4.16, 4.16, 9.57], [-2.08, 10.39, 9.63], [-4.16, 10.39, 9.96], [-4.16, 4.16, 11.7], [-0.0, 10.39, 12.07], [-6.23, 4.16, 12.07], [-2.08, 10.39, 12.44], [-0.0, 10.39, 14.2], [-2.08, 10.39, 14.57], [-4.16, 4.16, 14.57], [-2.08, 8.31, 14.94], [-2.08, 10.39, 16.7], [-6.23, 4.16, 17.07], [-0.0, 10.39, 17.07], [-4.16, 8.31, 17.43], [-6.23, 4.16, 19.19], [-4.16, 4.16, 19.56], [-2.08, 10.39, 19.56], [-4.16, 10.39, 19.93], [-4.15, 4.14, 21.66], [-0.03, 10.4, 22.05], [-6.24, 4.17, 22.12], [-2.09, 10.46, 22.33], [0.02, 10.37, 24.21], [-2.19, 10.4, 24.63], [-4.12, 8.31, 24.08], [-2.04, 8.35, 24.48], [-6.24, 6.23, 6.77], [2.07, 4.16, 7.1], [-4.16, 6.23, 6.83], [4.15, 8.31, 7.36], [2.08, 4.16, 9.2], [-4.16, 8.31, 9.57], [-6.24, 6.23, 9.63], [-0.0, 2.08, 9.96], [-4.16, 8.31, 11.7], [-4.16, 6.23, 12.07], [2.08, 4.16, 12.07], [-6.23, 6.23, 12.44], [-4.16, 6.23, 14.2], [-6.23, 6.23, 14.57], [-4.16, 8.31, 14.57], [-6.23, 4.16, 14.94], [-6.23, 6.23, 16.7], [2.08, 4.16, 17.07], [-4.16, 6.23, 17.07], [-8.31, 4.16, 17.43], [2.08, 4.16, 19.19], [-4.16, 8.31, 19.56], [-6.23, 6.23, 19.56], [0.0, 2.08, 19.93], [-4.16, 8.31, 21.72], [-4.15, 6.21, 22.05], [-6.21, 8.3, 22.28], [-6.23, 6.2, 22.36], [-4.13, 6.2, 24.14], [-6.16, 6.24, 24.68], [-8.26, 4.2, 24.34], [-6.25, 4.18, 24.96], [2.07, 6.23, 6.77], [2.07, 8.31, 7.1], [-4.16, 10.39, 6.83], [-0.0, 4.15, 7.36], [2.08, 8.31, 9.2], [4.15, 8.31, 9.57], [2.08, 6.23, 9.63], [-0.0, 6.23, 9.96], [4.16, 8.31, 11.7], [-4.16, 10.39, 12.07], [2.08, 8.31, 12.07], [2.08, 6.23, 12.44], [-4.16, 10.39, 14.2], [2.08, 6.23, 14.57], [4.16, 8.31, 14.57], [-6.23, 8.31, 14.94], [2.08, 6.23, 16.7], [2.08, 8.31, 17.07], [-4.16, 10.39, 17.07], [0.0, 4.16, 17.43], [2.08, 8.31, 19.19], [4.16, 8.31, 19.56], [2.08, 6.23, 19.56], [0.0, 6.23, 19.93], [-0.01, 0.02, 21.67], [-4.16, 10.41, 22.04], [2.08, 8.3, 22.08], [2.06, 6.24, 22.34], [-4.18, 10.43, 24.11], [2.1, 6.2, 24.6], [0.03, 4.18, 24.32], [-6.07, 8.29, 24.66], [-2.08, 2.08, 6.77], [-2.08, 4.16, 7.1], [-0.0, 2.08, 6.83], [-0.0, 8.31, 7.36], [-2.08, 4.16, 9.2], [-0.0, 4.16, 9.57], [-2.08, 2.08, 9.63], [-0.0, 10.39, 9.96], [-0.0, 4.16, 11.7], [-0.0, 2.08, 12.07], [-2.08, 4.16, 12.07], [-2.08, 2.08, 12.44], [-0.0, 2.08, 14.2], [-2.08, 2.08, 14.57], [-0.0, 4.16, 14.57], [2.08, 8.31, 14.94], [-2.08, 2.08, 16.7], [-2.08, 4.16, 17.07], [-0.0, 2.08, 17.07], [0.0, 8.31, 17.43], [-2.08, 4.16, 19.19], [-0.0, 4.16, 19.56], [-2.08, 2.08, 19.56], [-4.16, 2.08, 19.93], [0.01, 4.15, 21.69], [0.04, 2.08, 22.05], [-2.08, 4.16, 22.09], [-2.07, 2.08, 22.34], [-0.0, 2.13, 24.19], [-2.07, 2.07, 24.41], [0.01, 8.29, 24.13], [2.11, 8.34, 24.74], [-4.34, 8.29, 38.03], [0.85, 3.1, 37.9], [1.9, 5.18, 35.93], [-5.38, 6.22, 35.93], [-4.34, 8.29, 35.94], [-4.34, 8.3, 33.78], [0.86, 3.1, 33.74], [1.9, 5.18, 31.62], [-5.38, 6.22, 31.62], [-4.34, 8.3, 31.62], [-4.53, 8.35, 29.04], [0.89, 2.98, 29.6], [2.05, 5.99, 26.8], [-5.95, 6.38, 26.88], [-5.2, 8.34, 27.03], [-6.42, 4.14, 38.03], [2.93, 7.26, 37.9], [-0.18, 1.02, 35.93], [-3.3, 10.37, 35.93], [-6.42, 4.14, 35.94], [-6.42, 4.14, 33.78], [2.94, 7.26, 33.74], [-0.18, 1.03, 31.62], [-3.3, 10.38, 31.62], [-6.42, 4.14, 31.62], [-6.37, 4.13, 29.34], [2.93, 7.25, 29.51], [-0.5, 0.82, 27.33], [-2.35, 10.3, 26.76], [-6.22, 4.1, 27.13], [-0.18, 6.22, 38.03], [-3.3, 5.18, 37.9], [-2.26, 7.26, 35.93], [-1.22, 4.14, 35.93], [-0.18, 6.22, 35.94], [-0.18, 6.22, 33.78], [-3.3, 5.18, 33.74], [-2.26, 7.26, 31.62], [-1.22, 4.14, 31.62], [-0.18, 6.22, 31.62], [-0.11, 6.24, 29.43], [-3.25, 5.29, 29.48], [-2.05, 6.46, 26.73], [-0.87, 3.88, 27.51], [-0.06, 6.14, 27.28], [-2.26, 2.06, 38.03], [-1.22, 9.34, 37.9], [-4.34, 3.1, 35.93], [0.85, 8.29, 35.93], [-2.26, 2.06, 35.94], [-2.26, 2.06, 33.78], [-1.22, 9.34, 33.74], [-4.34, 3.1, 31.62], [0.85, 8.3, 31.62], [-2.26, 2.06, 31.62], [-2.27, 2.04, 29.58], [-1.29, 9.36, 29.52], [-3.91, 3.43, 27.31], [0.56, 8.64, 27.38], [-2.21, 2.1, 27.56]], "relaxed_positions_A": [[-2.08, 6.23, 6.77], [-2.08, 8.31, 7.1], [-0.0, 6.23, 6.83], [-4.16, 4.15, 7.36], [-2.08, 8.31, 9.2], [-0.0, 8.31, 9.57], [-2.08, 6.23, 9.63], [-4.16, 6.23, 9.96], [0.0, 8.31, 11.7], [0.0, 6.23, 12.07], [-2.08, 8.31, 12.07], [-2.08, 6.23, 12.44], [0.0, 6.23, 14.2], [-2.08, 6.23, 14.57], [0.0, 8.31, 14.57], [-2.08, 4.16, 14.94], [-2.08, 6.23, 16.7], [-2.08, 8.31, 17.07], [0.0, 6.23, 17.07], [-4.16, 4.16, 17.43], [-2.08, 8.31, 19.19], [0.0, 8.31, 19.56], [-2.08, 6.23, 19.56], [-4.16, 6.23, 19.93], [0.01, 8.31, 21.75], [-0.0, 6.22, 22.06], [-2.08, 8.32, 22.31], [-2.06, 6.19, 22.38], [0.01, 6.19, 24.26], [-2.09, 6.25, 24.59], [-4.21, 4.13, 24.34], [-2.13, 4.08, 24.81], [-2.08, 10.39, 6.77], [-6.24, 4.16, 7.1], [-0.0, 10.39, 6.83], [-4.16, 8.31, 7.36], [-6.24, 4.16, 9.2], [-4.16, 4.16, 9.57], [-2.08, 10.39, 9.63], [-4.16, 10.39, 9.96], [-4.16, 4.16, 11.7], [0.0, 10.39, 12.07], [-6.23, 4.16, 12.07], [-2.08, 10.39, 12.44], [0.0, 10.39, 14.2], [-2.08, 10.39, 14.57], [-4.16, 4.16, 14.57], [-2.08, 8.31, 14.94], [-2.08, 10.39, 16.7], [-6.23, 4.16, 17.07], [0.0, 10.39, 17.07], [-4.16, 8.31, 17.43], [-6.23, 4.16, 19.19], [-4.16, 4.16, 19.56], [-2.08, 10.39, 19.56], [-4.16, 10.39, 19.93], [-4.16, 4.15, 21.7], [-0.04, 10.4, 22.04], [-6.24, 4.17, 22.14], [-2.09, 10.45, 22.39], [0.02, 10.37, 24.23], [-2.17, 10.42, 24.62], [-4.13, 8.31, 24.09], [-2.03, 8.34, 24.54], [-6.24, 6.23, 6.77], [2.07, 4.16, 7.1], [-4.16, 6.23, 6.83], [4.15, 8.31, 7.36], [2.08, 4.16, 9.2], [-4.16, 8.31, 9.57], [-6.24, 6.23, 9.63], [-0.0, 2.08, 9.96], [-4.16, 8.31, 11.7], [-4.16, 6.23, 12.07], [2.08, 4.16, 12.07], [-6.23, 6.23, 12.44], [-4.16, 6.23, 14.2], [-6.23, 6.23, 14.57], [-4.16, 8.31, 14.57], [-6.23, 4.16, 14.94], [-6.23, 6.23, 16.7], [2.08, 4.16, 17.07], [-4.16, 6.23, 17.07], [-8.31, 4.16, 17.43], [2.08, 4.16, 19.19], [-4.16, 8.31, 19.56], [-6.23, 6.23, 19.56], [0.0, 2.08, 19.93], [-4.16, 8.31, 21.75], [-4.15, 6.22, 22.05], [-6.22, 8.31, 22.13], [-6.23, 6.23, 22.42], [-4.12, 6.19, 24.16], [-6.15, 6.24, 24.68], [-8.27, 4.2, 24.33], [-6.25, 4.18, 24.95], [2.07, 6.23, 6.77], [2.07, 8.31, 7.1], [-4.16, 10.39, 6.83], [-0.0, 4.15, 7.36], [2.08, 8.31, 9.2], [4.15, 8.31, 9.57], [2.08, 6.23, 9.63], [-0.0, 6.23, 9.96], [4.16, 8.31, 11.7], [-4.16, 10.39, 12.07], [2.08, 8.31, 12.07], [2.08, 6.23, 12.44], [-4.16, 10.39, 14.2], [2.08, 6.23, 14.57], [4.16, 8.31, 14.57], [-6.23, 8.31, 14.94], [2.08, 6.23, 16.7], [2.08, 8.31, 17.07], [-4.16, 10.39, 17.07], [0.0, 4.16, 17.43], [2.08, 8.31, 19.19], [4.16, 8.31, 19.56], [2.08, 6.23, 19.56], [0.0, 6.23, 19.93], [-0.0, 0.02, 21.71], [-4.16, 10.41, 22.04], [2.08, 8.3, 22.04], [2.06, 6.22, 22.4], [-4.19, 10.44, 24.14], [2.09, 6.19, 24.61], [-0.02, 4.17, 24.35], [-6.01, 8.29, 24.88], [-2.08, 2.08, 6.77], [-2.08, 4.16, 7.1], [-0.0, 2.08, 6.83], [-0.0, 8.31, 7.36], [-2.08, 4.16, 9.2], [-0.0, 4.16, 9.57], [-2.08, 2.08, 9.63], [-0.0, 10.39, 9.96], [0.0, 4.16, 11.7], [0.0, 2.08, 12.07], [-2.08, 4.16, 12.07], [-2.08, 2.08, 12.44], [0.0, 2.08, 14.2], [-2.08, 2.08, 14.57], [0.0, 4.16, 14.57], [2.08, 8.31, 14.94], [-2.08, 2.08, 16.7], [-2.08, 4.16, 17.07], [0.0, 2.08, 17.07], [0.0, 8.31, 17.43], [-2.08, 4.16, 19.19], [0.0, 4.16, 19.56], [-2.08, 2.08, 19.56], [-4.16, 2.08, 19.93], [0.01, 4.15, 21.71], [0.04, 2.09, 22.05], [-2.08, 4.16, 22.04], [-2.07, 2.08, 22.35], [-0.01, 2.14, 24.24], [-2.08, 2.07, 24.38], [0.01, 8.28, 24.1], [2.11, 8.36, 24.82], [-4.39, 8.29, 38.08], [0.8, 3.1, 37.94], [1.85, 5.18, 35.97], [-5.43, 6.21, 35.97], [-4.39, 8.29, 35.98], [-4.39, 8.3, 33.83], [0.8, 3.1, 33.79], [1.84, 5.18, 31.67], [-5.43, 6.22, 31.67], [-4.39, 8.3, 31.67], [-4.6, 8.33, 29.08], [0.83, 2.97, 29.66], [2.0, 6.03, 26.85], [-6.0, 6.32, 26.89], [-5.32, 8.34, 27.06], [-6.47, 4.14, 38.08], [2.88, 7.26, 37.94], [-0.23, 1.02, 35.97], [-3.36, 10.37, 35.97], [-6.47, 4.14, 35.98], [-6.47, 4.14, 33.83], [2.88, 7.26, 33.79], [-0.24, 1.02, 31.67], [-3.36, 10.37, 31.67], [-6.47, 4.14, 31.67], [-6.41, 4.11, 29.41], [2.86, 7.25, 29.56], [-0.53, 0.83, 27.41], [-2.35, 10.31, 26.74], [-6.22, 4.1, 27.14], [-0.24, 6.21, 38.08], [-3.36, 5.18, 37.94], [-2.31, 7.26, 35.97], [-1.28, 4.14, 35.97], [-0.24, 6.22, 35.98], [-0.24, 6.22, 33.83], [-3.35, 5.18, 33.79], [-2.31, 7.26, 31.67], [-1.28, 4.14, 31.67], [-0.24, 6.22, 31.67], [-0.18, 6.24, 29.47], [-3.3, 5.28, 29.54], [-2.07, 6.47, 26.74], [-0.81, 3.87, 27.48], [-0.11, 6.05, 27.29], [-2.31, 2.06, 38.08], [-1.28, 9.34, 37.94], [-4.39, 3.1, 35.97], [0.8, 8.29, 35.97], [-2.32, 2.06, 35.98], [-2.31, 2.06, 33.83], [-1.27, 9.34, 33.79], [-4.39, 3.1, 31.67], [0.8, 8.3, 31.67], [-2.31, 2.06, 31.67], [-2.31, 2.08, 29.61], [-1.33, 9.37, 29.57], [-3.95, 3.46, 27.37], [0.5, 8.68, 27.39], [-2.23, 2.12, 27.55]], "largest_force_eV_per_A": 0.028}, "notes_on_the_results": {"warnings": ["The crystals have begun to react or mix, and the values include that. These atoms have lost at least half of their shortest bonds to their own crystal, and are bonded to the other: 2 Sc of Sc₃InN (from N to N)."]}, "run_times": ["structure search with the learned potential PET-MAD and D3 (220 atoms): 337 s on 16 vCPUs (Intel Xeon).", "r²SCAN+rVV10 potentials and edges of a bulk crystal in our DFT code (8 atoms): 4 s on 16 vCPUs (AMD EPYC).", "HSE06 band edges of a bulk crystal in our DFT code (8 atoms): 4 s on 16 vCPUs (AMD EPYC).", "r²SCAN+rVV10 relaxation of a slab in our DFT code, 5 runs (60 to 220 atoms): 110 to 995 s each on 16 vCPUs (AMD EPYC, Intel Xeon).", "r²SCAN+rVV10 single point of a slab in our DFT code, 5 runs (60 to 220 atoms): 54 to 984 s each on 16 vCPUs (Intel Xeon)."]}